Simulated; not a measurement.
{"title": "Diffusion of Rh through Ti₃SiC₂, as an interstitial", "series": ["Guests in Ti₃SiC₂, between the sites", "Rh in conducting carbides, between the sites"], "method": "Plane-wave PAW DFT in our DFT code, in a neutral periodic cell of the ideal crystal, of fixed size, at 0 K, with no zero-point energy or spin–orbit coupling. The learned potential PET-OMat-S 1.0 proposed starting structures, and gives none of the values. r²SCAN relaxed them with quicker settings: a 2×2×2 k-mesh, a smearing of 0.2 eV, coarser grids, larger cores for a host's late metals, and plane waves that fade out around 390 eV. r²SCAN's energies are single points at those structures, on a 6×6×4 mesh (interpolated from a coarser one) with that cutoff at 450 eV and a search for lower electronic and magnetic states, and are extrapolated from a smearing of 0.1 eV to none. PBEsol, RPBE and optB86b-vdW gave single points on the coarse mesh, with spin only where r²SCAN has moments and with those structures stretched to each one's own lattice, and take r²SCAN's correction for the mesh.", "search": "The potential found 19 forms and tried 55 paths between them. r²SCAN then made 17 relaxations, screened the saddles that could matter by single points, and made 16 climbing-image elastic bands, from bent starts. No saddle's vibrations were calculated. The search lets the guest push out a host atom that stays near, but adds no other defect to the ideal crystal. This is diffusion through the perfect lattice, while in a real film grain boundaries are often much faster.", "definitions": "The migration barrier is the highest saddle of the lowest path found on which the guest can travel without end, over the defect's lowest form. The highest saddle over the guest's own element is the solution energy plus the barrier. The guest comes from face-centred cubic Rh. The host's formation energy takes its carbon from diamond. A relaxation volume is by how much the defect would swell the crystal at a fixed shape (which the bulk modulus also assumes), and directions are on the conventional cell's three axes.", "known_errors": "Interstitials' barriers in compounds haven't been checked against measurements. In tests, a final mesh 1.6 times as dense moved 9 barriers by 0.01 eV on average (0.4% of their size, and 0.03 eV at most), and 21 vacancies' formation energies by 0.03 eV on average (1.4% of their size, and 0.13 eV at most). Cells of twice the size moved 14 barriers by 0.09 eV on average (3.0% of their size, and 0.39 eV at most), and 12 vacancies' formation energies by 0.07 eV on average (2.3% of their size, and 0.29 eV at most). VASP in our DFT code's place moved 7 barriers by 0.01 eV on average (0.3% of their size, and 0.02 eV at most), and 4 vacancies' formation energies by 0.01 eV on average (0.3% of their size, and 0.02 eV at most). The search can miss a lower path or form. Of 53 routes that a test searched again, twice as hard and with other potentials, 4 ended with a saddle or a resting form over 0.1 eV lower, and 2 with one that much higher, by up to 23% of the barrier. ", "host": {"name": "Ti₃SiC₂", "structure": "layered MAX phase", "space_group": "P6_3/mmc (194)", "r²SCAN lattice constants, Å": [3.067, 3.067, 17.681], "r²SCAN bulk modulus, GPa": 193, "supercell": "192 sites, at least 12.27 Å from their images", "formation energy, eV per atom": {"r²SCAN": -0.97, "PBEsol": -0.93, "RPBE": -0.86, "optB86b-vdW": -0.93}, "r²SCAN mean Bader charges, e": {"Ti": 1.63, "Si": -1.05, "C": -1.92}}, "values": {"migration barrier, eV": {"r²SCAN": 0.4, "PBEsol": 0.39, "RPBE": 0.35, "optB86b-vdW": 0.37}, "solution energy, eV": {"r²SCAN": -0.06, "PBEsol": 0.23, "RPBE": 0.1, "optB86b-vdW": 0.29}, "highest saddle over the guest's own element, eV": {"r²SCAN": 0.35, "PBEsol": 0.62, "RPBE": 0.45, "optB86b-vdW": 0.66}, "directions": "That barrier is for travel within the (0 0 1) plane or any equivalent.", "migration barrier in all three dimensions (an upper bound), eV": {"r²SCAN": 8.52, "PBEsol": 8.44, "RPBE": 8.0, "optB86b-vdW": 8.16}, "agreement": "r²SCAN, PBEsol, RPBE and optB86b-vdW put the migration barrier from 0.35 to 0.40 eV, a spread of 13% of r²SCAN's value."}, "rates": {"about": "Each is log₁₀ of a rate in s⁻¹, as ν exp(−E/kT) with that functional's energy. ν is 3 THz, the frequency in a sine-shaped well of the limiting hop's r²SCAN height, length and mass. That leaves out the entropy and the number of equivalent hops, which can add two or more decades, and an error of 0.1 eV is 0.75 decades at 400 °C.", "one interstitial's passages over the highest saddle": {"100 °C": {"r²SCAN": 7.0, "PBEsol": 7.2, "RPBE": 7.8, "optB86b-vdW": 7.5}, "400 °C": {"r²SCAN": 9.4, "PBEsol": 9.5, "RPBE": 9.9, "optB86b-vdW": 9.7}, "800 °C": {"r²SCAN": 10.6, "PBEsol": 10.6, "RPBE": 10.8, "optB86b-vdW": 10.7}}}, "the lowest form, in r²SCAN": {"form": "The guest lies off the sites, 1.06 Å from the nearest. Empty or shared site: Si (1.1 Å from the guest). An atom of Si lies off the sites, 2.28 Å from the guest.", "guest's nearest atoms' distances, Å": {"Si": [2.28, 2.37, 2.47, 2.73], "Ti": [2.49, 2.49, 2.8, 2.8]}, "guest's Bader charge, e": -1.54, "guest's Bader volume, Å³": 20.1, "guest's moment, μB": 0.0, "relaxation volume, Å³": 12.6, "atoms around the guest (x y z from it, Å)": "Si 1.50 -1.72 0.00; Si -1.39 1.92 0.00; Si 1.80 1.70 0.00; Ti -1.28 -0.11 2.14; Ti -1.28 -0.11 -2.14; Si -2.54 -1.01 0.00; Ti 1.86 -0.13 2.08; Ti 1.86 -0.13 -2.08; Ti 0.27 2.49 -2.05; Ti 0.27 2.49 2.05; C 0.30 0.74 -3.19; C 0.30 0.74 3.19; Ti 0.28 -2.81 2.02; Ti 0.28 -2.81 -2.02"}, "the highest saddle, in r²SCAN": {"on a hop in which": "the guest moves 1.49 Å", "guest's nearest atoms' distances, Å": {"Si": [2.24, 2.46, 2.46], "Ti": [2.44, 2.44]}, "guest's Bader charge, e": -1.54, "guest's Bader volume, Å³": 20.1, "guest's moment, μB": 0.0, "relaxation volume, Å³": 13.4, "atoms around the guest (x y z from it, Å)": "Si -1.94 1.12 0.00; Ti 0.98 -0.56 2.16; Ti 0.98 -0.56 -2.16; Si 2.44 0.31 0.00; Si 0.95 -2.27 0.00; Ti -2.15 -0.54 2.05; Ti -0.61 2.13 2.05; Ti -2.15 -0.54 -2.05; Ti -0.61 2.13 -2.05; Si -2.03 -2.31 0.00; Si 0.99 2.91 0.00"}, "path": {"about": "Energies here are r²SCAN's with the quicker settings, over form A, which is the lowest with the final ones. These hops can be repeated without end, and each round advances the guest by 2.66 Å along [2 1 0] on average.", "forms": {"A": {"energy, eV": 0.0, "form": "The guest lies off the sites, 1.06 Å from the nearest. Empty or shared site: Si (1.1 Å from the guest). An atom of Si lies off the sites, 2.28 Å from the guest."}}, "hops": [{"from": "A", "to": "A", "in which": "the guest moves 1.49 Å", "top, eV": 0.42}, {"from": "A", "to": "A", "in which": "an atom of Si moves 1.46 Å, the guest moves 1.38 Å and an atom of Si moves 1.33 Å", "top, eV": 0.41}]}, "run_times": ["r²SCAN relaxation of the perfect supercell, in our DFT code (192 atoms): 189 s on 16 vCPUs (AMD EPYC).", "r²SCAN single points at the full cutoff, on the fine mesh with a search for lower electronic states, and on the coarse mesh, in our DFT code (192 atoms): 899 s on 32 vCPUs (AMD EPYC).", "single points in PBEsol, RPBE, optB86b-vdW, in our DFT code (192 atoms): 313 s on 8 vCPUs (AMD EPYC).", "relaxations of a reference crystal or molecule in each functional, in our DFT code, 10 runs (1 to 12 atoms): 5 to 29 s each on 8 vCPUs (AMD EPYC).", "a search for forms and paths with the learned potential PET-OMat-S 1.0, which only proposes structures (193 atoms): 2,327 s on 8 vCPUs (AMD EPYC).", "a stretch of the search for the lowest path, which is many r²SCAN relaxations and elastic bands, in our DFT code (193 atoms): 831 s on one H100.", "r²SCAN single points at the full cutoff, on the fine mesh with a search for lower electronic states, and on the coarse mesh, in our DFT code, 5 runs (193 atoms): 54 to 62 s each on one H100.", "single points in PBEsol, RPBE, optB86b-vdW, in our DFT code (193 atoms): 45 s on one H100."]}